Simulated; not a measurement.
{"series": "The Σ25 (430)[001] symmetric tilt boundary in diamond crystals", "what_changes": "the crystal", "about": "These values are gathered from the members' own records, and the series may have further members that aren't given here. A pair of members is compared in the methods that have both. The methods disagree on it if two put it in opposite orders, each by more than any stated margin, and it's otherwise too close to tell if one is within that margin. Signs are counted likewise. A percentage is null where the mean size is within the margin. Agreement between methods doesn't show that they're right.", "quantities": [{"quantity": "the boundary's energy, in J/m²", "methods_and_checks": [{"for": ["C"], "about": "DFT at 0 K in the DFT code, on the lowest form that a search with potentials found, but for any that was set aside. r²SCAN relaxed it, and HSE06 and PBEsol are single points, scaled to their own bulk volumes. The parted faces keep the boundary's repeat, or a small multiple of it, with no larger reconstruction, and may keep part of the boundary. A larger repeat or a further search may find a weaker cut. Our energies of semiconductors' boundaries have no lab check, as we found no usable measurement in Si or Ge."}, {"for": ["Ge", "Si"], "about": "DFT at 0 K in the DFT code, on the lowest form that a search with potentials found, but for any that was set aside. r²SCAN relaxed it, and HSE06 and PBEsol are single points, scaled to their own bulk volumes. The parted faces keep the boundary's repeat, with no larger reconstruction, and may keep part of the boundary. A larger repeat or a further search may find a weaker cut. Our energies of semiconductors' boundaries have no lab check, as we found no usable measurement in Si or Ge."}], "members": [{"member": "C", "r²SCAN": 3.778, "HSE06": 3.87, "PBEsol": 3.624}, {"member": "Ge", "note": "The grains are distorted even in their middles (an atom's neighbours lie up to 0.16 Å from their places), so the two boundaries interact. ", "r²SCAN": 0.546, "HSE06": 0.541, "PBEsol": 0.458}, {"member": "Si", "note": "The grains are distorted even in their middles (an atom's neighbours lie up to 0.15 Å from their places), so the two boundaries interact. ", "r²SCAN": 0.67, "HSE06": 0.666, "PBEsol": 0.576}], "agreement": {"margin": 0.02, "all methods": {"on_each_member's_sign": {"agree": 3, "disagree": 0}, "on_each_pair's_order": {"agree": 3, "disagree": 0}}, "HSE06 against r²SCAN": {"on_each_member's_sign": {"agree": 3, "disagree": 0}, "on_each_pair's_order": {"agree": 3, "disagree": 0}, "mean_difference": 0.0277, "mean_absolute_difference_as_percent_of_the_mean_size": 2.0, "mean_absolute_difference_in_changes_between_members_as_percent_of_their_mean_size": 3.0}, "PBEsol against r²SCAN": {"on_each_member's_sign": {"agree": 3, "disagree": 0}, "on_each_pair's_order": {"agree": 3, "disagree": 0}, "mean_difference": -0.112, "mean_absolute_difference_as_percent_of_the_mean_size": 6.7, "mean_absolute_difference_in_changes_between_members_as_percent_of_their_mean_size": 2.0}}}, {"quantity": "the work of separation, in J/m²", "methods_and_checks": [{"for": ["C"], "about": "DFT at 0 K in the DFT code, on the lowest form that a search with potentials found, but for any that was set aside. r²SCAN relaxed it, and HSE06 and PBEsol are single points, scaled to their own bulk volumes. The parted faces keep the boundary's repeat, or a small multiple of it, with no larger reconstruction, and may keep part of the boundary. A larger repeat or a further search may find a weaker cut. Our energies of semiconductors' boundaries have no lab check, as we found no usable measurement in Si or Ge."}, {"for": ["Ge", "Si"], "about": "DFT at 0 K in the DFT code, on the lowest form that a search with potentials found, but for any that was set aside. r²SCAN relaxed it, and HSE06 and PBEsol are single points, scaled to their own bulk volumes. The parted faces keep the boundary's repeat, with no larger reconstruction, and may keep part of the boundary. A larger repeat or a further search may find a weaker cut. Our energies of semiconductors' boundaries have no lab check, as we found no usable measurement in Si or Ge."}], "members": [{"member": "C", "r²SCAN": 6.22, "HSE06": 7.13, "PBEsol": 6.82}, {"member": "Ge", "note": "The grains are distorted even in their middles (an atom's neighbours lie up to 0.16 Å from their places), so the two boundaries interact. ", "r²SCAN": 1.81, "HSE06": 1.76, "PBEsol": 1.66}, {"member": "Si", "note": "The grains are distorted even in their middles (an atom's neighbours lie up to 0.15 Å from their places), so the two boundaries interact. ", "r²SCAN": 2.69, "HSE06": 2.7, "PBEsol": 2.55}], "agreement": {"margin": 0.04, "all methods": {"on_each_member's_sign": {"agree": 3, "disagree": 0}, "on_each_pair's_order": {"agree": 3, "disagree": 0}}, "HSE06 against r²SCAN": {"on_each_member's_sign": {"agree": 3, "disagree": 0}, "on_each_pair's_order": {"agree": 3, "disagree": 0}, "mean_difference": 0.29, "mean_absolute_difference_as_percent_of_the_mean_size": 9.0, "mean_absolute_difference_in_changes_between_members_as_percent_of_their_mean_size": 21.8}, "PBEsol against r²SCAN": {"on_each_member's_sign": {"agree": 3, "disagree": 0}, "on_each_pair's_order": {"agree": 3, "disagree": 0}, "mean_difference": 0.103, "mean_absolute_difference_as_percent_of_the_mean_size": 8.3, "mean_absolute_difference_in_changes_between_members_as_percent_of_their_mean_size": 17.0}}}, {"quantity": "the excess volume, in Å³/Å²", "methods_and_checks": [{"for": ["C"], "about": "DFT at 0 K in the DFT code, on the lowest form that a search with potentials found, but for any that was set aside. r²SCAN relaxed it, and HSE06 and PBEsol are single points, scaled to their own bulk volumes. The parted faces keep the boundary's repeat, or a small multiple of it, with no larger reconstruction, and may keep part of the boundary. A larger repeat or a further search may find a weaker cut. Our energies of semiconductors' boundaries have no lab check, as we found no usable measurement in Si or Ge."}, {"for": ["Ge", "Si"], "about": "DFT at 0 K in the DFT code, on the lowest form that a search with potentials found, but for any that was set aside. r²SCAN relaxed it, and HSE06 and PBEsol are single points, scaled to their own bulk volumes. The parted faces keep the boundary's repeat, with no larger reconstruction, and may keep part of the boundary. A larger repeat or a further search may find a weaker cut. Our energies of semiconductors' boundaries have no lab check, as we found no usable measurement in Si or Ge."}], "members": [{"member": "C", "r²SCAN": 0.06}, {"member": "Ge", "note": "The grains are distorted even in their middles (an atom's neighbours lie up to 0.16 Å from their places), so the two boundaries interact. ", "r²SCAN": 0.03}, {"member": "Si", "note": "The grains are distorted even in their middles (an atom's neighbours lie up to 0.15 Å from their places), so the two boundaries interact. ", "r²SCAN": -0.02}]}]}